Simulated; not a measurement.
{"formula": "Hf2Rh3Sn2", "space_group": "R3m", "property": "orbital make-up of the electronic states", "method": {"name": "r²SCAN, with Löwdin's projections of the states", "program": "our DFT code", "known_error": "In our tests on 61 crystals, our DFT code and VASP agreed within 0.05 eV on a centre and 1 point on a share nine times in ten, but another choice of orbitals often changes a share by 10 to 60% of itself, and typically moves a centre by 0.1 eV, or by 0.3 for an early metal's d and 0.7 for a metal's p."}, "notes": ["Our DFT code projects the states on free atoms' orbitals, made orthogonal by Löwdin's method, and our own script averages over energy, so counts and shares are approximate.", "A shell's centre is the mean energy of the middle 80% of its filled states, over all its element's atoms, and its marks are the means around their 10% and 90% points. Its count includes its share of the bonds, so a formally empty shell has one too.", "Energies are from the Fermi level, and states are counted down to −12 eV, or −17 for Hf 5d, Sn 5s and Sn 5p. A shell may have gaps between its marks, so its centre is a mean and needn't be a level. Weight in a distant band can pull a mark far out, and the centre too.", "Densities of states are of both spins, and are converged to about 5%, except beside narrow peaks and in dips. Those at the Fermi level are averaged over about 0.1 eV, so beside a steep edge they take in its tail.", "The rest of the states lies in shells that aren't named, such as most elements' outer s, or in no orbital, as between the atoms. Most metals' empty p shells aren't projected on, so their neighbours' counts and shares take in part of that weight.", "These states are calculated without spin–orbit coupling, which would split Hf 5d and Sn 5p.", "The remaining notes are on the crystal's structure and ground state.", "The magnetic orders were compared without spin–orbit coupling, which is strong on Rh, and can change which is lowest.", "r²SCAN can give a metal moments that are too large, or that the real one lacks, and can choose the wrong order."], "values": {"filled_shells": {"Hf 5d": {"electrons_per_atom": 2.9, "centre_eV": -3.13, "lower_mark_eV": -6.5, "upper_mark_eV": -0.9}, "Rh 4d": {"electrons_per_atom": 8.4, "centre_eV": -3.33, "lower_mark_eV": -5.0, "upper_mark_eV": -1.8}, "Sn 5s": {"electrons_per_atom": 1.3, "centre_eV": -8.67, "lower_mark_eV": -9.8, "upper_mark_eV": -3.9}, "Sn 5p": {"electrons_per_atom": 2.9, "centre_eV": -3.8, "lower_mark_eV": -6.0, "upper_mark_eV": -1.1}}, "states_at_the_fermi_level_per_eV_per_atom": 0.46, "mean_states_per_eV_per_atom_in_ranges_from_the_fermi_level": {"−1.5 to 0 eV": 0.41, "−0.3 to 0 eV": 0.47, "0 to 0.3 eV": 0.66, "0 to 1.5 eV": 0.45}, "shares_at_the_fermi_level_percent": {"Rh 4d": 47, "Hf 5d": 26, "Sn 5p": 21, "Sn 5s": 1, "the rest": 5}, "states_at_the_fermi_level_per_eV_per_atom_of_its_element": {"Hf 5d": 0.42, "Rh 4d": 0.5, "Sn 5s": 0.016, "Sn 5p": 0.34}}, "structure": {"cell": {"a": 4.506, "c": 21.994}, "sites": [["Hf", "3a", 0, 0, 0], ["Hf", "3a", 0, 0, 0.4932], ["Rh", "3a", 0, 0, 0.1234], ["Rh", "3a", 0, 0, 0.6202], ["Rh", "3a", 0, 0, 0.8726], ["Sn", "3a", 0, 0, 0.2511], ["Sn", "3a", 0, 0, 0.7438]], "relaxed_in": "r²SCAN", "starting_structure": "a guess, made by putting other elements into another crystal's structure, and relaxing or resizing it with learned potentials"}, "ground_state": {"method": "r²SCAN", "program": "our DFT code", "energy_above_hull_meV_per_atom": 0, "magnetic_order": "ferromagnetic"}, "notes_on_the_results": {"notes": ["Within 1.5 eV of the Fermi level the density of states, per eV and atom and averaged over about 0.1 eV, is highest (0.87) at −1.35 eV. Within 1.5 eV of the Fermi level it is lowest (0.083) at −0.45 eV."]}, "run_times": {"this_property": ["Our DFT code, r²SCAN single point with density of states (7 atoms, 9×9×9 k-mesh, 17×17×17 k-mesh for the density of states, spin-polarised): 98 s on 16 vCPUs (AMD EPYC)."]}}